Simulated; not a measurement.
{"what": "One Kr atom of 50 eV hits Si₀.₅Ge₀.₅(100)-(2×1), with one Cl on each dimer atom, along the normal, as an ion from a plasma would", "aimed_at": "point 1 of an evenly scattered sequence", "series": "Other records change one of the energy, the projectile, the angle, the aim and the surface.", "method": "Born–Oppenheimer dynamics on r²SCAN forces from plane-wave PAW DFT in VASP, at a cutoff of 400 eV, with the PAW files Si_GW, Ge_d, H_GW, Cl_h and Kr_GW, the Γ point, Gaussian smearing of 0.08 eV and no dipole correction. Our script moved the atoms by velocity Verlet, with a varying time step. The slab was relaxed in r²SCAN, to forces of 0.04 eV/Å, and starts at rest, with no thermal or zero-point motion. The Kr arrives as a neutral atom with 50 eV far from the surface, and stands for an ion that has been neutralised on its way in. The atoms at the slab's back are on weak springs, with friction and a mass of at least 16 daltons, so that they take up the shock as a deep solid would. Atoms over 6.3 Å to the side of the first contact have a weaker friction, which takes up what would have spread sideways, unless the projectile has touched them or they're off their sites. Spin-polarised states are tried as atoms come loose. They're also tried every 70 steps while a bond is broken. From 570 fs on, up to 32 more trials come every four steps while a recoil of B, C, N, O, S, Se, Mo or W that has been torn from its bonds has no moment, or has come back with a high spin (when a lower one is tried), and up to 20 of them every ten steps while a bond is broken and there's no spin. A torn recoil counts as loose. If a trial's state is lower, and the atom or group that gains the moment is loose, that gets the difference back as motion, having been pulled back by too high a state. Otherwise the difference is lost. Whatever comes clear of the slab is taken out of the cell, and its energy is corrected for the rest of its way by calculating it and the slab apart. The run ends 60 fs after the last atom had 1 eV or was on its way out, or at a limit of time or steps. It goes on for up to 510 fs after the hardest collision while a halogen, or a projectile heavier than He, is driven in and most of the energy is potential, since it may then rebound. This one was calm at 570 fs, but was continued since something seemed to be on its way out. This one reached its limit at 702 fs, and was continued while something was on its way out, for up to half as long again. If a bond has changed, an atom other than H is over 2 Å from its place, or the slab has gained or lost an atom, it's then relaxed with its back held, which is a sudden quench.", "surface": "The slab was cut from the bulk crystal, with 7 atomic layers and an H-capped back. The lowest 2 layers and their H are held. The alloy is one random arrangement, with each layer half Ge and every dimer Si–Ge, whereas Ge gathers at a real face. For this impact it was repeated sideways, to 2 times the area. The cell is Ge₅₆Si₅₆Cl₁₆H₃₂, over 245 Å², and 11.2 Å thick. Here only 64 atoms count as its back, and the rest are free.", "known_errors": "This is one trajectory, and no yield or mean. The first collision changes smoothly with the aim and the energy, but what leaves and what damage stays can change wholly with a shift of a few tenths of an Å, as a real surface's vibrations would bring. The surface is undamaged, where one under a plasma is soon disordered. The electrons stay in their ground state, so an ion's neutralisation energy and any heating of the electrons are left out. Along the part of its path that lies no more than 1 Å outside the slab, Lindhard and Scharff's formula puts the projectile's loss to them at 1.6 eV (3% of its energy), which is only a rough guide for so slow an atom. The usual cells' sizes and frictions were tested with the learned potential NEP89 and a ZBL repulsion, on 780 impacts of Ar at 25 to 75 eV on 13 surfaces, against cells of about 800 to 1,500 atoms, which for the amorphous ones were wider but no deeper. The projectile's fate was the same in 97%, and the energy that it kept differed by a mean 0.4% of the impact's. Where either cell lost an atom off its top, both lost as many in about 70%. The counts of broken bonds differed by 28% of their mean. This sort of impact hasn't been checked against measurements.", "doubts": ["Some of these results are doubtful; see the notes after them."], "depths": "Depths count down from the host's top, which is the highest atom of its own elements in the slab at rest, outside any loose molecule, and are negative above that. Bonds are judged by distance.", "first_atoms_near_the_line_of_flight_in_r²SCAN": [{"atom": "Cl", "depth_Å": -2.04, "off_the_line_by_Å": 0.53, "bonded_to": "1 Ge", "its_shortest_bond_Å": 2.17, "Bader_charge_e": -0.52}, {"atom": "Ge", "depth_Å": 0.01, "off_the_line_by_Å": 1.22, "bonded_to": "2 Ge, 1 Si and 1 Cl", "its_shortest_bond_Å": 2.17, "Bader_charge_e": 0.43}, {"atom": "Ge", "depth_Å": 1.21, "off_the_line_by_Å": 1.98, "bonded_to": "3 Ge and 1 Si", "its_shortest_bond_Å": 2.38, "Bader_charge_e": -0.12}, {"atom": "Si", "depth_Å": 3.93, "off_the_line_by_Å": 1.53, "bonded_to": "3 Ge and 1 Si", "its_shortest_bond_Å": 2.37, "Bader_charge_e": 0.27}], "outcome_in_r²SCAN": "The Kr is reflected, and keeps 2.06 eV (4.1% of its energy). Nothing else leaves within 1050 fs. The impact reaches the slab's back, so the slab wasn't relaxed.", "the_trajectory_in_r²SCAN": {"fs": 1050, "steps": 397, "the_projectile's_greatest_depth_Å": -0.01, "its_closest_approaches_Å": {"Cl": 1.61, "Ge": 2.8, "Si": 2.23}, "falls_to_a_lower_electronic_state": ["0.12 eV at 91 fs"], "what_came_clear": [{"what": "Kr", "through": "the top", "clear_after_fs": 423, "kinetic_energy_far_away_eV": 2.06, "degrees_from_the_normal": 25, "turned_by_degrees": 155, "cost_of_the_rest_of_its_way_when_taken_out_eV": 0.03}], "greatest_kinetic_energy_of_one_of_the_slab's_atoms_eV": {"Si": {"in_the_trajectory": 13.07, "from_a_head-on_collision_of_two_free_atoms": 37.6}, "Ge": {"in_the_trajectory": 27.21, "from_a_head-on_collision_of_two_free_atoms": 49.75}, "Cl": {"in_the_trajectory": 13.7, "from_a_head-on_collision_of_two_free_atoms": 41.78}}, "where_the_energy_is_at_the_end_eV": {"the_motion_of_all_that_left": 2.06, "the_motion_of_all_that_stayed": 4.52, "potential_energy": 12.75, "taken_up_by_friction": 31.21, "lost_in_changes_of_electronic_state": 0.12, "lost_by_the_total's_error": -0.66}, "some_steps": {"columns": ["fs", "the projectile's depth, Å", "its kinetic energy, eV", "its nearest atom, Å", "the slab's kinetic energy, eV", "the potential energy, eV"], "rows": [[0.8, -5.8, 50.02, "Cl 3.80", 0.0, -0.02], [6.7, -5.17, 49.97, "Cl 3.18", 0.0, 0.05], [12.6, -4.54, 49.24, "Cl 2.56", 0.01, 0.78], [18.6, -3.91, 44.73, "Cl 1.99", 0.29, 5.02], [25.3, -3.29, 28.16, "Cl 1.62", 5.87, 16.06], [26.4, -3.2, 24.77, "Cl 1.61", 8.25, 17.07], [35.6, -2.68, 12.04, "Cl 1.95", 16.16, 22.01], [48.1, -2.24, 11.59, "Cl 2.35", 32.95, 5.6], [110.0, -0.47, 4.3, "Si 2.39", 19.71, 23.81], [201.1, -0.52, 2.4, "Ge 2.95", 8.76, 26.72], [297.1, -2.14, 1.78, "Cl 3.22", 12.02, 19.05], [417.1, -4.49, 2.09, "Cl 4.11", 8.62, 19.14], [459.1, null, null, null, 8.41, 18.3], [1047.1, null, null, null, 4.66, 12.65]]}}, "the_hardest_collision": {"about": "The step with the greatest force on the projectile, before anything had left. Its potential energy counts from the slab at rest and the projectile far away, and is a single point in each method on r²SCAN's structures. ", "fs": 26.4, "depth_Å": -3.2, "nearest_atom": "Cl", "distance_Å": 1.61, "r²SCAN_force_eV_per_Å": 46.2, "the_projectile's_kinetic_energy_eV": 24.77, "potential_energy_eV": {"r²SCAN": 17.07, "r²SCAN+rVV10": 16.93, "PBEsol": 16.17, "RPBE": 17.22}, "the_methods'_spread": "1.05 eV, which is 2% of the impact's energy"}, "starting_structure": {"about": "36 atoms at and beneath the first contact, relaxed in r²SCAN. All places are in Cartesian Å, with x and y from the aim, and z from the host's top. The line of flight crosses x = y = 0 at z = 4.03.", "cell": [[11.067, 11.067, 0.0], [-11.067, 11.067, 0.0], [0.0, 0.0, 25.2]], "r²SCAN_gap_on_these_k-points_eV": 1.31, "atoms": ["Cl -0.28 0.45 2.04", "Cl 5.23 0.29 2.00", "Cl -5.83 0.29 2.00", "Cl -0.29 -5.15 1.97", "Cl 2.46 3.15 1.93", "Cl -3.05 -2.46 1.90", "Cl -3.00 3.23 1.90", "Cl 2.50 -2.33 1.85", "Si 2.00 3.64 0.00", "Ge -0.79 0.93 -0.01", "Si -2.51 2.70 -0.02", "Si -3.53 -1.95 -0.02", "Ge -5.28 -0.21 -0.04", "Ge 5.79 -0.21 -0.04", "Ge 0.26 5.39 -0.06", "Ge 0.26 -5.68 -0.06", "Si 2.99 -2.85 -0.07", "Ge -1.72 -0.98 -1.21", "Ge -4.33 1.70 -1.21", "Ge 3.81 4.57 -1.22", "Si 1.22 -3.83 -1.25", "Ge 1.10 1.83 -1.28", "Si -1.58 4.45 -1.30", "Si -4.45 -3.69 -1.30", "Si 3.95 -1.10 -1.32", "Ge -0.21 -2.40 -2.53", "Si 2.55 0.37 -2.58", "Si -0.27 3.15 -2.77", "Ge -3.01 0.38 -2.78", "Si 1.16 -0.99 -3.93", "Ge -1.65 -3.79 -3.99", "Si 3.88 1.73 -4.02", "Si -1.61 1.77 -4.08", "Ge 1.11 4.50 -4.16", "Ge -4.44 -1.01 -4.16", "Ge -0.22 0.35 -5.36"]}, "notes_on_the_results": {"doubts": ["The run reached its limit of time at 702 fs, and was stopped at 1050, while an atom was still fast or loose or might rebound, so more might yet have happened."]}, "run_times": ["r²SCAN relaxation in VASP (160 atoms): 1,441 s on 32 vCPUs (AMD EPYC).", "single points of a free atom or molecule in VASP, in several spin states (r²SCAN) (1 atoms): 33 s on 16 vCPUs (AMD EPYC).", "a leg of a r²SCAN trajectory in VASP, 15 runs (161 atoms): 1,414 to 9,467 s each on 32 vCPUs (AMD EPYC, Intel Xeon).", "single points in VASP (r²SCAN, r²SCAN+rVV10, PBEsol, RPBE), 2 runs (160 to 161 atoms): 435 to 699 s each on 32 vCPUs (AMD EPYC, Intel Xeon).", "single points of a free atom or molecule in VASP, in several spin states (r²SCAN, r²SCAN+rVV10, PBEsol, RPBE) (1 atoms): 46 s on 16 vCPUs (AMD EPYC).", "r²SCAN single point in VASP, with Bader's charges by critic2 (160 atoms): 455 s on 32 vCPUs (AMD EPYC)."]}